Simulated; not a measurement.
{"formula": "LaNb6Sn5", "space_group": "R-3m", "property": "orbital make-up of the electronic states", "method": {"name": "r²SCAN, with Löwdin's projections of the states", "program": "our DFT code", "known_error": "In our tests on 61 crystals, our DFT code and VASP agreed within 0.05 eV on a centre and 1 point on a share nine times in ten, but another choice of orbitals often changes a share by 10 to 60% of itself, and typically moves a centre by 0.1 eV, or by 0.3 for an early metal's d and 0.7 for a metal's p."}, "notes": ["Our DFT code projects the states on free atoms' orbitals, made orthogonal by Löwdin's method, and our own script averages over energy, so counts and shares are approximate.", "A shell's centre is the mean energy of the middle 80% of its filled states, over all its element's atoms, and its marks are the means around their 10% and 90% points. Its count includes its share of the bonds, so a formally empty shell has one too.", "Energies are from the Fermi level, and states are counted down to −12 eV, or −17 for La 5d, Nb 4d, Sn 5s and Sn 5p. A shell may have gaps between its marks, so its centre is a mean and needn't be a level. Weight in a distant band can pull a mark far out, and the centre too.", "Densities of states are of both spins, and are converged to about 5%, except beside narrow peaks and in dips. Those at the Fermi level are averaged over about 0.1 eV, so beside a steep edge they take in its tail.", "The rest of the states lies in shells that aren't named, such as most elements' outer s, or in no orbital, as between the atoms. Most metals' empty p shells aren't projected on, so their neighbours' counts and shares take in part of that weight.", "The d shell of La is wide enough to take in part of the neighbours' states, so its weight in the filled states and at the Fermi level can be too high.", "The f shell of La is empty in the free atom, so its count is mixed in from other states, and its weight in the filled states and at the Fermi level depends much on the projection.", "These states are calculated without spin–orbit coupling, which would split Sn 5p."], "values": {"filled_shells": {"La 5d": {"electrons_per_atom": 2.4, "centre_eV": -2.11, "lower_mark_eV": -6.7, "upper_mark_eV": -0.5}, "La 4f": {"electrons_per_atom": 0.1, "centre_eV": -1.6, "lower_mark_eV": -4.6, "upper_mark_eV": -0.2}, "Nb 4d": {"electrons_per_atom": 4.3, "centre_eV": -1.82, "lower_mark_eV": -4.6, "upper_mark_eV": -0.5}, "Sn 5s": {"electrons_per_atom": 1.3, "centre_eV": -7.62, "lower_mark_eV": -9.1, "upper_mark_eV": -4.3}, "Sn 5p": {"electrons_per_atom": 2.8, "centre_eV": -2.64, "lower_mark_eV": -5.4, "upper_mark_eV": -0.8}}, "states_at_the_fermi_level_per_eV_per_atom": 0.44, "mean_states_per_eV_per_atom_in_ranges_from_the_fermi_level": {"−1.5 to 0 eV": 0.96, "−0.3 to 0 eV": 0.53, "0 to 0.3 eV": 0.32, "0 to 1.5 eV": 0.52}, "shares_at_the_fermi_level_percent": {"Nb 4d": 76, "Sn 5p": 13, "La 5d": 4, "La 4f": 1, "Sn 5s": 1, "the rest": 5}, "states_at_the_fermi_level_per_eV_per_atom_of_its_element": {"La 5d": 0.19, "La 4f": 0.065, "Nb 4d": 0.66, "Sn 5s": 0.012, "Sn 5p": 0.14}}, "structure": {"cell": {"a": 5.846, "c": 52.092}, "sites": [["La", "6c", 0, 0, 0.0902], ["Nb", "18h", 0.16, 0.84, 0.4733], ["Nb", "18h", 0.1665, 0.8335, 0.2871], ["Sn", "6c", 0, 0, 0.029], ["Sn", "6c", 0, 0, 0.1492], ["Sn", "6c", 0, 0, 0.2404], ["Sn", "6c", 0, 0, 0.3333], ["Sn", "6c", 0, 0, 0.4256]], "relaxed_in": "r²SCAN", "starting_structure": "a guess, made by putting other elements into another crystal's structure, and relaxing or resizing it with learned potentials"}, "ground_state": {"method": "r²SCAN", "program": "our DFT code", "energy_above_hull_meV_per_atom": 0, "magnetic_order": "none"}, "notes_on_the_results": {"notes": ["Within 1.5 eV of the Fermi level the density of states, per eV and atom and averaged over about 0.1 eV, is highest (1.35) at −1.10 eV. It stays above half of that from −2.38 to −0.38 eV, which reaches beyond those 1.5 eV. Within 1.5 eV of the Fermi level it is lowest (0.30) at +0.15 eV."]}, "run_times": {"this_property": ["Our DFT code, r²SCAN single point with density of states (24 atoms, 7×7×7 k-mesh, 13×13×13 k-mesh for the density of states): 6.0 min on 16 vCPUs (Intel Xeon)."]}}